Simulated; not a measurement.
{"formula": "Ra2MgPaO6", "space_group": "Fm-3m", "property": "band gap", "method": {"name": "HSE06, without phonons or spin–orbit coupling", "program": "dft"}, "notes": ["HSE06 exaggerates a metal's splitting of the spins, and can make a half-metal of one that really has no such gap, or no moments.", "The calculation keeps the crystal's symmetry, so it could miss a gap that needs orbitals or charges to order, or atoms to pair.", "The remaining notes are on the crystal's structure and ground state.", "Nearly all the compounds of Ra from which the hull is built are copies of like elements' compounds, so a missing competing phase is likelier than usual.", "Few compounds of Pa have been made, so a missing competing phase is likelier than usual.", "Without a U, r²SCAN can turn an insulating oxide or halide with moments into a metal.", "r²SCAN can give a metal moments that are too large, or that the real one lacks, and can choose the wrong order."], "caution": "Some of these results are doubtful; see the notes after them.", "values": {"band_gap_eV": 0.0, "gap_of_one_spin_eV": 5.63, "sizes_of_the_largest_moments_within_atomic_spheres_μB": {"O": 0.17}}, "structure": {"cell": {"a": 8.563}, "sites": [["Ra", "8c", 0.25, 0.25, 0.25], ["Mg", "4a", 0, 0, 0], ["Pa", "4b", 0.5, 0.5, 0.5], ["O", "24e", 0.2488, 0, 0]], "relaxed_in": "r²SCAN", "starting_structure": "a guess, made by putting other elements into another crystal's structure, with its cell estimated from like compounds, by learned potentials and a fit to DFT's volumes"}, "ground_state": {"method": "r²SCAN", "program": "dft", "energy_above_hull_meV_per_atom": 35, "band_gap_eV": 0.0, "band_gap_with_spin_orbit_eV": 0.0, "magnetic_order": "ferromagnetic"}, "notes_on_the_results": {"notes": ["It is a half-metal in HSE06: the majority spin has a gap of 5.63 eV, with the Fermi level about 0.5 eV above the gap's lower edge.", "In r²SCAN it is a half-metal too.", "The remaining notes are on the crystal's structure and ground state.", "The moments vanish in a run with spin–orbit coupling, so the magnetic order that is given may exist only without it."], "on_the_method": {"known_error": "In our tests HSE06 and r²SCAN disagreed on which magnets are half-metals, as on Co₂MnSi and Co₂FeSi, and we have no test of one spin's gap against measurement."}}, "run_times": {"this_property": ["HSE06 single point with band energies (10 atoms, 5×5×5 k-mesh, bands at 9 k-points, spin-polarised): 8.4 min on 32 vCPUs (Intel Xeon).", "PBEsol+U single point, 2 runs (10 atoms, 16 k-points, spin-polarised): 7 to 8 s each on 4 vCPUs (Intel Xeon).", "HSE06 single point (10 atoms, 5×5×5 k-mesh, spin-polarised): 2.2 min on 16 vCPUs (Intel Xeon).", "Together these used 5.1 vCPU-hours."]}}